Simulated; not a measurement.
{"series": "A film of Hf₀.₅Zr₀.₅O₂, 8 cation planes thick, at the polar bulk's lattice, between Mo(110) electrodes", "what_changes": "the film's phase, on a face of the fluorite's cube", "about": "These values are gathered from the members' own records, and the series may have further members that aren't given here. A pair of members is compared in the methods that have both. The methods disagree on it if two put it in opposite orders, each by more than any stated margin, and it's otherwise too close to tell if one is within that margin. Signs are counted likewise. A percentage is null where the mean size is within the margin. Agreement between methods doesn't show that they're right.", "quantities": [{"quantity": "the mean of the two faces' electron barriers, with HSE06's band edges, in eV", "methods_and_checks": ["Each is a shorted, periodic stack at 0 K, relaxed in r²SCAN+rVV10 in VASP from one domain, with interfaces that the learned potential PET-MAD proposed. The other methods are single points on that structure. The electrodes are strained onto the film, by amounts and in cells that can differ between members. An alloy is one ordered arrangement. A stack with an electrode of pure Fe, Co or Ni has collinear spin, and any other has no spin, even if it's magnetic. A barrier is the distance from the Fermi level to the film's band edge, extrapolated to its outermost cations along the straight line of the electrostatic potential at its middle's atoms, whose slope is the field. In a polar (001) fluorite that line is fitted with a tail from each face, which falls to 31% a plane, so its field is the one that the middle would have without the faces' distortions. The values with HSE06's edges are r²SCAN+rVV10's, moved by HSE06's shift of the edge in the film's bulk, so for one bulk their changes are r²SCAN+rVV10's own. These ideal interfaces miss our marks against measured ones, which are rough, oxidised and full of defects. Our 52 barriers with HSE06's edges are a mean of 0.6 eV (28%) off, counting three that we couldn't calculate as wholly wrong, and their changes between electrodes 0.47 eV (94%), with 71% of signs right. In GaN the Fermi level always came out too near the valence band, by up to 1.2 eV. In our own tests, HSE06 in the whole stack differed from its edges alone by a mean of 0.15 eV, and by up to 0.7 (25%). An electrode twice as thick moved two stacks' barriers by up to 0.07 eV (3%), and Quantum ESPRESSO matched VASP's PBEsol barriers to a mean of 0.01 eV (under 1%). Faces of nearly the same energy can have very different barriers, and the search can miss a lower one. Between HfO₂, Hf₀.₅Zr₀.₅O₂ and ZrO₂ on one electrode, beyond the usual shift between those films, 30% of the barriers differed by over 0.25 eV (14% of their mean), and the worst by 2.5 eV, which can reverse the change on switching. So such a difference may come from the face that was found, and not from the film or electrode."], "members": [{"member": "monoclinic (P2₁/c)", "HSE06's edges on r²SCAN+rVV10's line-up": 1.46}, {"member": "polar (Pca2₁)", "note": "The film is reconstructed at a face, which can move a barrier by several tenths of an eV.", "HSE06's edges on r²SCAN+rVV10's line-up": 1.96}, {"member": "tetragonal (P4₂/nmc)", "HSE06's edges on r²SCAN+rVV10's line-up": 1.59}]}, {"quantity": "the mean of the two faces' electron barriers, in eV", "methods_and_checks": ["Each is a shorted, periodic stack at 0 K, relaxed in r²SCAN+rVV10 in VASP from one domain, with interfaces that the learned potential PET-MAD proposed. The other methods are single points on that structure. The electrodes are strained onto the film, by amounts and in cells that can differ between members. An alloy is one ordered arrangement. A stack with an electrode of pure Fe, Co or Ni has collinear spin, and any other has no spin, even if it's magnetic. A barrier is the distance from the Fermi level to the film's band edge, extrapolated to its outermost cations along the straight line of the electrostatic potential at its middle's atoms, whose slope is the field. In a polar (001) fluorite that line is fitted with a tail from each face, which falls to 31% a plane, so its field is the one that the middle would have without the faces' distortions. These ideal interfaces miss our marks against measured ones, which are rough, oxidised and full of defects. Our 52 barriers with HSE06's edges are a mean of 0.6 eV (28%) off, counting three that we couldn't calculate as wholly wrong, and their changes between electrodes 0.47 eV (94%), with 71% of signs right. In GaN the Fermi level always came out too near the valence band, by up to 1.2 eV. In our own tests, HSE06 in the whole stack differed from its edges alone by a mean of 0.15 eV, and by up to 0.7 (25%). An electrode twice as thick moved two stacks' barriers by up to 0.07 eV (3%), and Quantum ESPRESSO matched VASP's PBEsol barriers to a mean of 0.01 eV (under 1%). Faces of nearly the same energy can have very different barriers, and the search can miss a lower one. Between HfO₂, Hf₀.₅Zr₀.₅O₂ and ZrO₂ on one electrode, beyond the usual shift between those films, 30% of the barriers differed by over 0.25 eV (14% of their mean), and the worst by 2.5 eV, which can reverse the change on switching. So such a difference may come from the face that was found, and not from the film or electrode."], "members": [{"member": "monoclinic (P2₁/c)", "r²SCAN+rVV10": 1.06, "PBEsol": 0.84, "LDA": 0.78, "RPBE": 0.93, "TASK": 1.41}, {"member": "polar (Pca2₁)", "note": "The film is reconstructed at a face, which can move a barrier by several tenths of an eV.", "r²SCAN+rVV10": 1.53, "PBEsol": 1.29, "LDA": 1.24, "RPBE": 1.36, "TASK": 1.84}, {"member": "tetragonal (P4₂/nmc)", "r²SCAN+rVV10": 1.16, "PBEsol": 0.93, "LDA": 0.88, "RPBE": 0.99, "TASK": 1.4}], "agreement": {"margin": 0.05, "all methods": {"on_each_member's_sign": {"agree": 3, "disagree": 0}, "on_each_pair's_order": {"agree": 2, "disagree": 0, "too_close_to_tell": 1}}, "PBEsol against r²SCAN+rVV10": {"on_each_member's_sign": {"agree": 3, "disagree": 0}, "on_each_pair's_order": {"agree": 3, "disagree": 0}, "mean_difference": -0.23, "mean_absolute_difference_as_percent_of_the_mean_size": 18.4, "mean_absolute_difference_in_changes_between_members_as_percent_of_their_mean_size": 4.3}, "LDA against r²SCAN+rVV10": {"on_each_member's_sign": {"agree": 3, "disagree": 0}, "on_each_pair's_order": {"agree": 3, "disagree": 0}, "mean_difference": -0.283, "mean_absolute_difference_as_percent_of_the_mean_size": 22.7, "mean_absolute_difference_in_changes_between_members_as_percent_of_their_mean_size": 2.1}, "RPBE against r²SCAN+rVV10": {"on_each_member's_sign": {"agree": 3, "disagree": 0}, "on_each_pair's_order": {"agree": 3, "disagree": 0}, "mean_difference": -0.157, "mean_absolute_difference_as_percent_of_the_mean_size": 12.5, "mean_absolute_difference_in_changes_between_members_as_percent_of_their_mean_size": 8.5}, "TASK against r²SCAN+rVV10": {"on_each_member's_sign": {"agree": 3, "disagree": 0}, "on_each_pair's_order": {"agree": 2, "disagree": 0, "too_close_to_tell": 1}, "mean_difference": 0.3, "mean_absolute_difference_as_percent_of_the_mean_size": 24.0, "mean_absolute_difference_in_changes_between_members_as_percent_of_their_mean_size": 23.4}}}, {"quantity": "the energy over the polar capacitor's, in meV per formula unit", "methods_and_checks": ["Each is a shorted, periodic stack at 0 K, relaxed in r²SCAN+rVV10 in VASP from one domain, with interfaces that the learned potential PET-MAD proposed. The other methods are single points on that structure. The electrodes are strained onto the film, by amounts and in cells that can differ between members. An alloy is one ordered arrangement. A stack with an electrode of pure Fe, Co or Ni has collinear spin, and any other has no spin, even if it's magnetic. These energies have no measured values to be checked against. Faces of nearly the same energy can have very different barriers, and the search can miss a lower one. Between HfO₂, Hf₀.₅Zr₀.₅O₂ and ZrO₂ on one electrode, beyond the usual shift between those films, 30% of the barriers differed by over 0.25 eV (14% of their mean), and the worst by 2.5 eV, which can reverse the change on switching. So such a difference may come from the face that was found, and not from the film or electrode."], "members": [{"member": "monoclinic (P2₁/c)", "r²SCAN+rVV10": -10.12, "PBEsol": -22.22, "LDA": -11.06, "RPBE": -64.17}, {"member": "tetragonal (P4₂/nmc)", "r²SCAN+rVV10": 49.49, "PBEsol": 45.0, "LDA": 37.02, "RPBE": 60.73}], "agreement": {"margin": 3.0, "all methods": {"on_each_member's_sign": {"agree": 2, "disagree": 0}, "on_each_pair's_order": {"agree": 1, "disagree": 0}}, "PBEsol against r²SCAN+rVV10": {"on_each_member's_sign": {"agree": 2, "disagree": 0}, "on_each_pair's_order": {"agree": 1, "disagree": 0}, "mean_difference": -8.3, "mean_absolute_difference_as_percent_of_the_mean_size": 27.8, "mean_absolute_difference_in_changes_between_members_as_percent_of_their_mean_size": 12.8}, "LDA against r²SCAN+rVV10": {"on_each_member's_sign": {"agree": 2, "disagree": 0}, "on_each_pair's_order": {"agree": 1, "disagree": 0}, "mean_difference": -6.71, "mean_absolute_difference_as_percent_of_the_mean_size": 22.5, "mean_absolute_difference_in_changes_between_members_as_percent_of_their_mean_size": 19.3}, "RPBE against r²SCAN+rVV10": {"on_each_member's_sign": {"agree": 2, "disagree": 0}, "on_each_pair's_order": {"agree": 1, "disagree": 0}, "mean_difference": -21.4, "mean_absolute_difference_as_percent_of_the_mean_size": 109.5, "mean_absolute_difference_in_changes_between_members_as_percent_of_their_mean_size": 109.5}}}]}